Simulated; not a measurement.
{"property": "nucleation of a metal on a surface: a small cluster, flat against heaped", "metal": "Pt", "atoms": 5, "substrate": "Ir(111)", "series": ["Pt clusters on Ir(111), by the number of atoms", "Clusters of 5 atoms on Ir(111), by the metal", "Clusters of 5 Pt atoms, by the substrate"], "slab": "The slab was cut from the bulk crystal, and its lowest 32 atoms are held. Its cell has 64 atoms.", "method": "Plane-wave PAW DFT, with a dipole correction, a 3×3 k-mesh and 0.15 eV of Gaussian smearing, from which the energies are extrapolated to none. r²SCAN+rVV10 (cutoff 570 eV) chose the structures. RPBE (420 eV) and PBEsol (420 eV) relaxed those again wherever they give a value, with no wider search. Each of these has its own lattice constant. In the DFT code each final energy had a search for lower electronic states with collinear spins, which doesn't try every magnetic order. There is no spin–orbit, zero-point or thermal term, and no vibrations were calculated. The free atom is in each method's lowest state, which needn't be the real atom's.", "search": "The learned potentials PET-MAD-S v1.6.0 and PET-OMat-S v1.0.0 (with D3) relaxed 200 random, grown and altered starts, and any that split or came within 4.3 Å of its periodic image was dropped. r²SCAN+rVV10 at 450 eV on a 2×2 k-mesh shifted off Γ began to relax 19 of their low structures, and went on with 7, of which 3 had the full settings. A potential also chose some of the relaxations' steps, but every structure here ends on DFT's own forces (at most 0.06 eV/Å, or 0.08 in the other relaxed methods).", "definitions": "A cluster is heaped if an atom sits on top of others, or stands over 1.2 Å above one and clearly further from the slab, so an upright one counts. Any other is called flat, and can be tilted, puckered or even three-dimensional. Either may be a saddle. One under which a bond of the slab has parted counts apart, as reacted. Reactions, alloying and defects weren't searched for. But for their difference, the energies are of the lower of flat and heaped, and a positive binding is a gain.", "known_errors": "This method missed our own marks against measurements. In r²SCAN+rVV10, dimers' binding on metals had a median error of 47% (0.09 eV; always guessing the measured median gives 34%), too strong in 6 of 14, with the right sign in 10 of 11 changes over 0.1 eV. Lone atoms' binding, nearly all on metals, had a median error of 26% (0.53 eV; always guessing the measured median gives 15%), too strong in 21 of 26, with the right sign in 48 of 62 changes over 0.1 eV. Whether the flat cluster of six is the lower gave the observed wetting in 50 of 59 pairs, and wrongly said 'wets' in 9 and 'does not wet' in 0, while guessing that metals alone are wetted gets 50. No nitride, silica or passivated face was among these. A search of twice the effort from another seed, on 25 random pairs of this sort, ended over 0.1 eV lower for 8 of 129 structures and as much higher for 1 (by at most 1.2 eV, or 11% of that one's binding against free atoms). It found 6 forms that the first hadn't, and missed 3. With a denser mesh (and a metal one layer thicker) or a wider sheet, the binding per atom of 12 clusters of four against free atoms moved by at most 0.09 eV (2%). Heaped less flat moved by at most 0.11 eV (10% of its mean size), but for one case whose new search missed the lowest heap, by 2.0 eV.", "doubts": ["Some of these results are doubtful; see the notes after them."], "energies_eV": {"heaped less flat, for the whole cluster (positive if flat is lower)": {"r²SCAN+rVV10": 0.89, "RPBE": 0.63, "PBEsol": 0.88}, "binding per atom, against lone adatoms": {"r²SCAN+rVV10": 0.44, "RPBE": 0.3, "PBEsol": 0.5}, "binding of the last atom, against a lone adatom": {"r²SCAN+rVV10": 0.8, "RPBE": 0.53, "PBEsol": 0.93}, "energy per atom over the bulk metal": {"r²SCAN+rVV10": 0.5, "RPBE": 0.31, "PBEsol": 0.51}, "binding per atom, against free atoms": {"r²SCAN+rVV10": 5.61, "RPBE": 4.52, "PBEsol": 5.9}, "binding against two clusters, of 3 and 2 atoms": {"r²SCAN+rVV10": 0.9, "RPBE": 0.55, "PBEsol": 1.07}}, "agreement_on_the_sign": {"heaped less flat, for the whole cluster (positive if flat is lower)": "all 3 methods agree", "binding per atom, against lone adatoms": "all 3 methods agree"}, "structures_in_r²SCAN+rVV10": {"surface_cell_ang": [[10.84, 0.0], [5.42, 9.39]], "flat": {"shape": "planar", "raised_atoms": 0, "distances_between_neighbours_ang": [2.62, 2.66, 2.66, 2.71, 2.71, 2.75, 2.76], "each_atom's_nearest_in_the_slab_ang": ["Ir 2.59, Ir 2.60, Ir 2.64", "Ir 2.62, Ir 2.63, Ir 2.68", "Ir 2.69, Ir 2.69, Ir 2.71", "Ir 2.59, Ir 2.60, Ir 2.64", "Ir 2.62, Ir 2.63, Ir 2.68"], "heights_over_the_clean_slab's_highest_atom_but_H_ang": [2.09, 2.13, 2.19, 2.09, 2.13], "largest_move_of_a_slab_atom_but_H_ang": 0.08, "bader_charge_e": -0.61, "atoms'_Hirshfeld_moments_muB": [0.0, 0.0, 0.0, 0.0, 0.0], "moment_of_the_cell_muB": 0.0, "work_function_eV": 5.05, "binding_within_the_cluster_lifted_off_and_frozen_eV": 13.6, "binding_of_that_frozen_cluster_to_the_slab_eV": 14.44, "distance_to_its_periodic_image_ang": 5.5, "atoms_from_its_middle_ang": ["Pt 2.66 -0.93 -0.04", "Pt 1.31 1.42 0.01", "Pt 0.00 -1.00 0.06", "Pt -2.66 -0.93 -0.04", "Pt -1.31 1.43 0.01"], "nearest_slab_atoms_ang": ["Ir 2.77 0.63 -2.10", "Ir -2.78 0.63 -2.10", "Ir 1.36 -1.83 -2.10", "Ir -1.36 -1.83 -2.10", "Ir -1.38 2.99 -2.09", "Ir 1.38 2.99 -2.09", "Ir 0.00 0.60 -2.13", "Ir 4.09 -1.78 -2.09", "Ir -4.09 -1.78 -2.09"]}, "heaped": {"shape": "three-dimensional", "raised_atoms": 1, "distances_between_neighbours_ang": [2.61, 2.61, 2.61, 2.61, 2.7, 2.7, 2.89, 2.89], "each_atom's_nearest_in_the_slab_ang": ["Ir 2.57, Ir 2.63, Ir 2.68", "Ir 4.09", "Ir 2.60, Ir 2.62, Ir 2.65", "Ir 2.60, Ir 2.62, Ir 2.65", "Ir 2.57, Ir 2.63, Ir 2.67"], "heights_over_the_clean_slab's_highest_atom_but_H_ang": [2.1, 3.81, 2.1, 2.11, 2.1], "largest_move_of_a_slab_atom_but_H_ang": 0.09, "bader_charge_e": -0.42, "atoms'_Hirshfeld_moments_muB": [0.0, 0.0, 0.0, 0.0, 0.0], "moment_of_the_cell_muB": 0.0, "work_function_eV": 5.04, "binding_within_the_cluster_lifted_off_and_frozen_eV": 14.39, "binding_of_that_frozen_cluster_to_the_slab_eV": 12.77, "distance_to_its_periodic_image_ang": 7.1, "atoms_from_its_middle_ang": ["Pt 1.35 1.44 -0.34", "Pt 0.00 0.01 1.36", "Pt 1.35 -1.45 -0.34", "Pt -1.35 -1.45 -0.34", "Pt -1.35 1.44 -0.34"], "nearest_slab_atoms_ang": ["Ir 1.39 0.02 -2.48", "Ir -1.39 0.02 -2.48", "Ir -2.73 -2.34 -2.37", "Ir 2.73 -2.34 -2.38", "Ir 2.73 2.40 -2.36", "Ir -2.74 2.40 -2.36", "Ir 0.00 -2.39 -2.42", "Ir 0.00 2.44 -2.42"]}}, "lone_adatom": {"binding_against_the_free_atom_eV": {"r²SCAN+rVV10": 5.17, "RPBE": 4.22, "PBEsol": 5.4}, "in_r²SCAN+rVV10": {"each_atom's_nearest_in_the_slab_ang": ["Ir 2.56, Ir 2.56, Ir 2.56"], "heights_over_the_clean_slab's_highest_atom_but_H_ang": [2.04], "largest_move_of_a_slab_atom_but_H_ang": 0.05, "bader_charge_e": -0.15, "atoms'_Hirshfeld_moments_muB": [0.0], "moment_of_the_cell_muB": 0.0, "work_function_eV": 5.15}}, "free_atom's_unpaired_electrons": {"r²SCAN+rVV10": 2.0, "RPBE": 2.0, "PBEsol": 2.0}, "bulk_metal_cohesive_energy_eV": {"r²SCAN+rVV10": 6.11, "RPBE": 4.83, "PBEsol": 6.41}, "clean_slab_in_r²SCAN+rVV10": {"work_function_eV": 5.57}, "other_runs": "Those of the lone adatom, the clean slab and the other references are in this pair's record of two atoms, and each smaller cluster's in its own.", "notes_on_the_results": {"doubts": ["With 4 and 5 Pt a learned potential gave a lower structure that came too near its periodic image, such as an endless chain, so a larger cell may hold a lower and longer shape.", "The program questioned the state or energy of the free atom in PBEsol (fractionally_occupied_shell)."]}, "run_times": ["search for a cluster's structures on the learned potential PET-MAD-S v1.6.0 (69 atoms): 379 s on 8 vCPUs (AMD EPYC).", "search for a cluster's structures on the learned potential PET-OMat-S v1.0.0 (69 atoms): 241 s on 8 vCPUs (AMD EPYC).", "r²SCAN+rVV10 points of a first look at a cluster (first steps chosen on PET-MAD-S v1.6.0, corrected to them), in the DFT code, 13 runs (69 atoms): 96 to 427 s each on 8 vCPUs (AMD EPYC, AMD EPYC 9755, Intel Xeon).", "r²SCAN+rVV10 points of a first look at a cluster (first steps chosen on PET-OMat-S v1.0.0, corrected to them), in the DFT code, 6 runs (69 atoms): 105 to 456 s each on 8 vCPUs (AMD EPYC, AMD EPYC 9755, Intel Xeon).", "r²SCAN+rVV10 points that relax a cluster (first steps chosen on PET-OMat-S v1.0.0, corrected to them), in the DFT code (69 atoms): 230 s on 8 vCPUs (Intel Xeon).", "r²SCAN+rVV10 points that relax a cluster, with the search for lower states (first steps chosen on PET-OMat-S v1.0.0, corrected to them), in the DFT code, 2 runs (69 atoms): 1,887 to 2,025 s each on 16 vCPUs (AMD EPYC, Intel Xeon).", "r²SCAN+rVV10 points that relax a cluster, with the search for lower states (first steps chosen on PET-MAD-S v1.6.0, corrected to them), in the DFT code (69 atoms): 1,906 s on 16 vCPUs (AMD EPYC).", "RPBE points that relax a cluster, with the search for lower states (first steps chosen on PET-OMat-S v1.0.0, corrected to them), in the DFT code (69 atoms): 489 s on 16 vCPUs (Intel Xeon).", "PBEsol points that relax a cluster, with the search for lower states (first steps chosen on PET-OMat-S v1.0.0, corrected to them), in the DFT code (69 atoms): 278 s on 16 vCPUs (AMD EPYC).", "r²SCAN+rVV10 single points of a cluster lifted off its slab, with the search for lower states, in the DFT code, 2 runs (5 atoms): 515 to 599 s each on 8 vCPUs (Intel Xeon).", "RPBE points that relax a cluster, with the search for lower states (first steps chosen on PET-MAD-S v1.6.0, corrected to them), in the DFT code (69 atoms): 256 s on 16 vCPUs (AMD EPYC).", "PBEsol points that relax a cluster, with the search for lower states (first steps chosen on PET-MAD-S v1.6.0, corrected to them), in the DFT code (69 atoms): 404 s on 16 vCPUs (Intel Xeon)."]}